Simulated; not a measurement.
{"film": "amorphous InGaZnO₄ of low density (4.75 g/cm³)", "defect": "an added H₂ molecule", "series": "H₂ molecules in amorphous InGaZnO₄ of low density (4.75 g/cm³), from site to site", "method": "Plane-wave PAW DFT in our DFT code, at the one k-point (¼, ¼, ¼) and at the film's own fixed lattice. r²SCAN found the structures, with the middle of a smooth cutoff at 330 eV in the searches and then at 540 eV. HSE06, DD-PBE0 and HISS are single points at those structures, at 510 eV. DD-PBE0 has 1/ε∞ = 0.337 of exact exchange, by the film's calculated ε∞, and HISS is a double range-separated hybrid. An even number of electrons was relaxed without spin, and then tested for a lower magnetic state in r²SCAN, but in the hybrids only at saddles with a narrow gap. \"HSE06, relaxed\" is no single point, but has each structure converged again in HSE06. At each charge DFT relaxed starting structures about the site, and for a full shell that stayed there a learned potential proposed more. The lowest form at the site was taken, which needn't be the lowest in the cell. Where hops were searched, it then settled, step by step, into any lower minimum that it reaches with its electrons kept, either over less than 0.2 eV or, if that minimum is no hop away, by a way no higher than its lowest hop. Values are for the settled form unless they say otherwise. Only intact H₂ was searched, and a split pair may lie lower. Its turning is treated as a harmonic vibration, which is crude in a wide void. A hop moves an O or H by over 1.5 Å to another site, or changes what an H is bonded to. It keeps any trapped electrons at every minimum and saddle on its way, and in r²SCAN has a barrier back of at least 0.15 eV. Its barrier is r²SCAN's highest saddle over the start, with no zero-point energy or correction for images. Where it has several, those within 0.1 eV of that one were tested too, and some lower ones, as where its prefactor is large. Its rate adds the waiting time over any of them that lengthens the wait by a quarter or more in some method. An untested one may still be the slowest. A rate is along that one way, and counts no time in any minimum but the start. A hop's end may fall further. A single hop may be undone, so these aren't the activation energies of diffusion. Climbing-image nudged elastic bands (NEBs) ran towards the likeliest neighbouring minima. A saddle was sought at each hump, and any that converged was relaxed down both sides, until saddles, or NEBs with no hump, joined the two ends, or a few rounds had run. The lowest hops found are given, with each sort of end in turn. Rates are from harmonic transition-state theory with quantum modes and no thermal expansion, times Skodje and Truhlar's tunnelling factor for a parabolic barrier. A prefactor is one saddle's rate divided by exp(−barrier/kT), so it includes the zero-point energy, which the barrier leaves out. Every method's rate has r²SCAN's prefactor, in which any other mode within 15 cm⁻¹ of zero counts as 15. The modes are the whole cell's, at the lower cutoff. Structures and charges are r²SCAN's. In, Ga and Zn count as bonded to O within 2.65, 2.35 and 2.5 Å, and to H within 2.45, 2.2 and 2.25. A bond to O is broken or made if it passes that by 0.15 Å on both sides. Coordinates are in Å from the O, the vacant site, the H or the middle of two H.", "film's_making": "The film is modelled by 8 cubic, periodic and stoichiometric cells of 168 atoms, with no surface and no hydrogen of their own. A learned potential cooled each from a melt, at 10 K/ps from 1,900 to 700 K, in a swollen box that it then released, which left it less dense, with wider voids. r²SCAN relaxed the cells to zero pressure, though a cube keeps a shear stress of about 1 GPa, and aged them: it put a vacancy (neutral, and +2) or a proton at each O, or a hydride beside each metal atom, relaxed, undid that and relaxed again, and kept any form that was over 0.04 eV lower with no O–O or metal–metal bond. A wider search can still find lower ones. A sputtered or ALD film isn't made so, and its structure may differ.", "known_errors": "At 34 sites r²SCAN's search was repeated with twice the effort and another seed. Of their 50 lowest barriers, 37 stayed within 0.05 eV. The rest moved by a median of 24%, and three several-fold, mostly as the defect began in another form. At the full cutoff and with opposite finite differences, 12 hops' r²SCAN prefactors moved by 0.08 of a decade (root mean square; 20%), but the harmonic approximation itself wasn't tested. Converged again in cells eight times as large, in r²SCAN at the lower cutoff, 61 barriers moved by 0.10 eV (root mean square; 12% of their mean), and most where the defect rearranges the film widely. Nine more had saddles whose filled level lay over r²SCAN's conduction edge or within 0.3 eV of it, and at least four of those ionised. Even with their electrons kept at the defect, the nine fell by 25% on average (17% in HSE06 at those structures), and two by over 75%. At the same structures, 31 r²SCAN barriers differed in VASP by 0.05 eV (root mean square; 6%). Against the RPA at the same structures, 36 barriers of defects with H were on average 12% lower in r²SCAN, and 7 to 8% in HSE06 and DD-PBE0, while HISS's scattered by 12%. For 24 of bare vacancies, the root mean square difference was 5% in HSE06 and DD-PBE0, 10% in r²SCAN and 14% in HISS.", "lab_check": "We found no measured barrier or rate that is known to be this defect's, so these values are unchecked. Models of films' anneals and transistors' drift that were built on like calculations have missed their tests against measurements.", "cell": {"atoms": "In24 Ga24 Zn24 O96", "side_Å": 13.65, "film's_density_g/cm³": 4.75}, "site": "cell 3, site 98, an O that was chosen beside its cell's widest void", "charges": [{"charge": "0", "start": {"hydrogen_is": "H₂", "hydrogen": [{"nearest_O_Å": 2.921, "other_H_Å": 0.748, "Bader_charge_e": -0.03}, {"nearest_O_Å": 2.776, "other_H_Å": 0.748, "Bader_charge_e": 0.03}]}, "search": "231 relaxations at neighbouring places, 170 NEBs and 169 saddles", "ionising": "It can give electrons to the conduction band, as it becomes two hydroxyls. In r²SCAN the lowest such way found has its top 1.86 eV over the start. That is only an upper bound, and has no rate, since the band lies well over its true edge at this k-point.", "hops": [{"hop": "from H₂ to one H on metal and a hydroxyl", "saddles_on_the_way": 2, "H_moves_Å": [1.62, 3.5], "film's_change": {"furthest_move": "In by 1.73 Å", "move_over_0.5_Å": "1 In, 4 O and 1 Zn", "bonds_broken": "3 In–O and 3 Zn–O", "bonds_made": "2 In–O and 1 Zn–O"}, "saddle": {"its_unstable_mode_moves_most": "H", "hydrogen": [{"nearest_O_Å": 1.736, "other_H_Å": 0.805, "Bader_charge_e": 0.25}, {"nearest_O_Å": 2.534, "its_metals": "In at 2.15 Å (3 O)", "other_H_Å": 0.805, "Bader_charge_e": -0.23}], "atoms_within_3.5_Å_of_the_moving_H_xyz": "H 0.00 0.00 0.00; H 0.09 -0.57 0.57; O -0.03 1.06 -1.38; In -1.16 -0.21 2.28; O -2.48 0.91 1.21; O -2.91 -0.64 -1.35; In -1.98 0.85 -2.48; In 1.20 0.60 -3.02; O 1.58 -1.37 -2.57; In 0.07 3.14 -1.26; O -0.01 1.14 3.26", "imaginary_wavenumber_cm⁻¹": 199}, "end": {"hydrogen_is": "one H on metal and a hydroxyl", "hydrogen": [{"nearest_O_Å": 0.968, "next_O_Å": 3.02, "between_those_O_Å": 3.08, "nearest_O's_metals": "In at 2.11 Å (5 O), In at 2.13 Å (6 O)", "other_H_Å": 1.802, "Bader_charge_e": 0.59}, {"nearest_O_Å": 2.76, "its_metals": "In at 1.73 Å (3 O)", "other_H_Å": 1.802, "Bader_charge_e": -0.34}]}, "end_over_the_start_eV": {"r²SCAN": -1.02, "HSE06": -1.31, "DD-PBE0": -1.39, "HISS": -1.48, "HSE06, relaxed": -1.31}, "barrier_eV": {"r²SCAN": 0.44, "HSE06": 0.38, "DD-PBE0": 0.41, "HISS": 0.43, "HSE06, relaxed": 0.39}, "barrier's_range_across_methods": {"eV": 0.06, "percent_of_their_mean": 14}, "zero-point_change_eV": 0.03, "rates": {"100 °C": {"prefactor_THz": 0.55, "log10_of_the_rate_per_second": {"r²SCAN": 5.8, "HSE06": 6.6, "DD-PBE0": 6.2, "HISS": 5.9, "HSE06, relaxed": 6.5}, "range_in_decades": 0.8, "H's_rate_over_D's": 1.3}, "250 °C": {"prefactor_THz": 0.5, "log10_of_the_rate_per_second": {"r²SCAN": 7.5, "HSE06": 8.0, "DD-PBE0": 7.8, "HISS": 7.6, "HSE06, relaxed": 8.0}, "range_in_decades": 0.5, "H's_rate_over_D's": 1.4}, "400 °C": {"prefactor_THz": 0.44, "log10_of_the_rate_per_second": {"r²SCAN": 8.4, "HSE06": 8.8, "DD-PBE0": 8.6, "HISS": 8.4, "HSE06, relaxed": 8.8}, "range_in_decades": 0.4, "H's_rate_over_D's": 1.4}}}, {"hop": "from H₂ to one H on metal and a hydroxyl", "saddles_on_the_way": 1, "H_moves_Å": [3.13, 2.41], "film's_change": {"furthest_move": "O by 0.98 Å", "move_over_0.5_Å": "2 O", "bonds_made": "2 In–O"}, "saddle": {"its_unstable_mode_moves_most": "H", "hydrogen": [{"nearest_O_Å": 1.321, "next_O_Å": 2.77, "between_those_O_Å": 3.06, "nearest_O's_metals": "Ga at 1.86 Å (4 O), Zn at 2.03 Å (4 O), In at 2.27 Å (5 O)", "other_H_Å": 0.924, "Bader_charge_e": 0.38}, {"nearest_O_Å": 2.246, "its_metals": "In at 1.99 Å (5 O)", "other_H_Å": 0.924, "Bader_charge_e": -0.37}], "atoms_within_3.5_Å_of_the_moving_H_xyz": "H 0.00 0.00 0.00; H -0.55 0.72 0.18; O 0.81 -1.01 -0.26; In -2.46 0.25 -0.11; Ga 1.52 -1.03 -1.98; Zn 2.16 -1.08 1.26; O -2.11 -1.78 0.29; In -0.52 -2.82 -0.58; O -2.25 -0.24 -2.20; O 1.94 0.41 2.46; Ga -1.03 0.66 -3.10; O 0.71 0.06 -3.26", "imaginary_wavenumber_cm⁻¹": 608}, "end": {"hydrogen_is": "one H on metal and a hydroxyl", "hydrogen": [{"nearest_O_Å": 0.996, "next_O_Å": 2.81, "between_those_O_Å": 3.07, "nearest_O's_metals": "Ga at 1.90 Å (4 O), Zn at 2.12 Å (4 O), In at 2.40 Å (5 O)", "other_H_Å": 1.506, "Bader_charge_e": 0.59}, {"nearest_O_Å": 2.49, "its_metals": "In at 1.82 Å (5 O)", "other_H_Å": 1.506, "Bader_charge_e": -0.45}]}, "end_over_the_start_eV": {"r²SCAN": 0.26, "HSE06": 0.26, "DD-PBE0": 0.22, "HISS": 0.24, "HSE06, relaxed": 0.24}, "barrier_eV": {"r²SCAN": 0.45, "HSE06": 0.51, "DD-PBE0": 0.52, "HISS": 0.55, "HSE06, relaxed": 0.51}, "barrier's_range_across_methods": {"eV": 0.1, "percent_of_their_mean": 19}, "zero-point_change_eV": 0.02, "rates": {"100 °C": {"prefactor_THz": 0.2, "log10_of_the_rate_per_second": {"r²SCAN": 5.2, "HSE06": 4.4, "DD-PBE0": 4.3, "HISS": 3.8, "HSE06, relaxed": 4.4}, "range_in_decades": 1.3, "H's_rate_over_D's": 2.0}, "250 °C": {"prefactor_THz": 0.13, "log10_of_the_rate_per_second": {"r²SCAN": 6.8, "HSE06": 6.2, "DD-PBE0": 6.2, "HISS": 5.8, "HSE06, relaxed": 6.2}, "range_in_decades": 1.0, "H's_rate_over_D's": 2.0}, "400 °C": {"prefactor_THz": 0.097, "log10_of_the_rate_per_second": {"r²SCAN": 7.6, "HSE06": 7.2, "DD-PBE0": 7.1, "HISS": 6.9, "HSE06, relaxed": 7.1}, "range_in_decades": 0.7, "H's_rate_over_D's": 1.9}}}, {"hop": "from H₂ to one H on metal and a hydroxyl", "saddles_on_the_way": 4, "H_moves_Å": [3.53, 4.46], "film's_change": {"furthest_move": "Zn by 0.93 Å", "move_over_0.5_Å": "1 Zn"}, "saddle": {"its_unstable_mode_moves_most": "H", "hydrogen": [{"nearest_O_Å": 2.276, "its_metals": "Zn at 1.77 Å (3 O)", "other_H_Å": 0.967, "Bader_charge_e": -0.38}, {"nearest_O_Å": 1.311, "next_O_Å": 2.65, "between_those_O_Å": 3.1, "nearest_O's_metals": "Zn at 1.96 Å (4 O), Zn at 1.98 Å (4 O), In at 2.14 Å (5 O)", "other_H_Å": 0.967, "Bader_charge_e": 0.4}], "atoms_within_3.5_Å_of_the_moving_H_xyz": "H 0.00 0.00 0.00; H -0.02 0.38 0.89; O -0.06 -0.57 -1.18; Zn -1.60 -1.77 -0.83; Zn -0.08 -0.26 2.53; O 2.52 0.82 -0.15; Zn 1.26 -2.01 -1.30; In -0.33 0.92 -2.70; O -1.04 -1.91 2.00; O -0.03 -3.20 -0.38; Zn 2.72 0.53 1.67; O -1.98 1.91 -1.84; O -3.12 -1.16 0.27", "imaginary_wavenumber_cm⁻¹": 758}, "end": {"hydrogen_is": "one H on metal and a hydroxyl", "hydrogen": [{"nearest_O_Å": 2.709, "its_metals": "Zn at 1.58 Å (3 O)", "other_H_Å": 1.75, "Bader_charge_e": -0.42}, {"nearest_O_Å": 0.992, "next_O_Å": 2.43, "between_those_O_Å": 3.0, "nearest_O's_metals": "Zn at 2.03 Å (4 O), Zn at 2.07 Å (4 O), In at 2.21 Å (5 O)", "other_H_Å": 1.75, "Bader_charge_e": 0.6}]}, "end_over_the_start_eV": {"r²SCAN": 0.29, "HSE06": 0.29, "DD-PBE0": 0.32, "HISS": 0.4, "HSE06, relaxed": 0.29}, "barrier_eV": {"r²SCAN": 0.56, "HSE06": 0.63, "DD-PBE0": 0.7, "HISS": 0.78, "HSE06, relaxed": 0.64}, "barrier's_range_across_methods": {"eV": 0.23, "percent_of_their_mean": 34}, "zero-point_change_eV": -0.01, "rates": {"100 °C": {"prefactor_THz": 0.54, "log10_of_the_rate_per_second": {"r²SCAN": 4.2, "HSE06": 3.2, "DD-PBE0": 2.3, "HISS": 1.2, "HSE06, relaxed": 3.1}, "range_in_decades": 3.0, "H's_rate_over_D's": 2.6}, "250 °C": {"prefactor_THz": 0.24, "log10_of_the_rate_per_second": {"r²SCAN": 6.0, "HSE06": 5.3, "DD-PBE0": 4.7, "HISS": 3.8, "HSE06, relaxed": 5.2}, "range_in_decades": 2.2, "H's_rate_over_D's": 2.3}, "400 °C": {"prefactor_THz": 0.15, "log10_of_the_rate_per_second": {"r²SCAN": 7.0, "HSE06": 6.4, "DD-PBE0": 6.0, "HISS": 5.3, "HSE06, relaxed": 6.4}, "range_in_decades": 1.7, "H's_rate_over_D's": 2.1}}}], "notes": ["It also shifts to and from a neighbouring place, over less than 0.2 eV and with too low a barrier back to count as a hop."]}], "note_on_the_runs": "A run of rough relaxations has up to four, with the time of all and the steps of the longest.", "run_times": ["rough r²SCAN relaxations of a search, in our DFT code, 45 runs (170 atoms): 110 to 1,524 s each on 8 vCPUs (AMD EPYC, Intel Xeon).", "rough r²SCAN bands, with their saddles and descents, in our DFT code, 149 runs (170 atoms): 89 to 3,786 s each on 8 vCPUs (AMD EPYC, Intel Xeon).", "rough r²SCAN relaxations of a search, in our DFT code, 18 runs (170 atoms): 180 to 2,106 s each on 4 vCPUs (AMD EPYC, Intel Xeon).", "rough r²SCAN bands, with their saddles and descents, in our DFT code, 21 runs (170 atoms): 347 to 10,800 s each on 4 vCPUs (AMD EPYC, Intel Xeon).", "r²SCAN saddle search and single point, in our DFT code, 4 runs (170 atoms): 218 to 1,039 s each on 8 vCPUs (AMD EPYC, Intel Xeon).", "single points in HSE06, DD-PBE0, HISS, with the search for lower states, in our DFT code, 6 runs (170 atoms): 43 to 68 s each on one H100.", "HSE06 saddle search and single point, in our DFT code, 3 runs (170 atoms): 36 to 43 s each on one H100.", "r²SCAN relaxation and single point, in our DFT code, 3 runs (170 atoms): 197 to 225 s each on 8 vCPUs (AMD EPYC).", "HSE06 relaxation and single point, in our DFT code, 3 runs (170 atoms): 25 to 30 s each on one H100.", "the whole cell's rough r²SCAN force constants, by finite differences, in our DFT code, 4 runs (170 atoms): 209 to 249 s each on one H100."]}